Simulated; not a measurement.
{"formula": "Cm4Rh3Cu", "space_group": "Pmm2", "property": "plasma frequency and Fermi velocity", "method": {"name": "r²SCAN", "program": "The DFT code and BoltzTraP2 26.3.1", "known_error": "In our tests on 28 metals, its plasma frequencies missed the measured ones by 13% in the median and were mostly too high, most of all in the magnets Fe and FeSn, at 1.7 and 2.6 times the measured."}, "notes": ["BoltzTraP2 interpolated the bands from 1199 irreducible k-points. The sums over the Fermi surface are at 300 K, without spin–orbit coupling. The plasma frequency is Drude's, unscreened. All electrons are taken to have one mean free path λ, which isn't calculated. Correlations that make electrons heavier are left out.", "In reality an actinide's 5f bands are much changed by spin–orbit coupling and by correlation, which are left out, so these figures are only a rough guide wherever those bands reach the Fermi level.", "These are the figures of the magnetic order that is given, and can change much with that order.", "The remaining notes are on the crystal's structure and ground state.", "Nearly all the compounds of Cm from which the hull is built are copies of like elements' compounds, so a missing competing phase is likelier than usual.", "r²SCAN can choose the wrong magnetic order in a metal."], "caution": "The crystal's structure or ground state is in some doubt; see the notes after the results.", "structure": {"cell": {"a": 3.878, "b": 4.199, "c": 10.71}, "sites": [["Cm", "1a", 0, 0, 0], ["Cm", "1b", 0, 0.5, 0.2835], ["Cm", "1c", 0.5, 0, 0.5012], ["Cm", "1d", 0.5, 0.5, 0.7742], ["Rh", "1a", 0, 0, 0.7355], ["Rh", "1b", 0, 0.5, 0.55], ["Rh", "1c", 0.5, 0, 0.2148], ["Cu", "1d", 0.5, 0.5, 0.0674]], "relaxed_in": "r²SCAN", "starting_structure": "a guess, made by putting other elements into another crystal's structure, with its cell estimated from like compounds, by learned potentials and a fit to DFT's volumes"}, "values": {"plasma_frequency_eV": 2.9, "rms_fermi_velocity_1e5_m_per_s": 3.45, "resistivity_times_mean_free_path_1e-16_ohm_m2": 21.8, "lowest_plasma_frequency_eV": 2.59, "highest_plasma_frequency_eV": 3.27, "resistivity_times_mean_free_path_along_best_axis_1e-16_ohm_m2": 17.6, "resistivity_times_mean_free_path_along_worst_axis_1e-16_ohm_m2": 27.8}, "ground_state": {"method": "r²SCAN", "program": "dft", "energy_above_hull_meV_per_atom": 9, "magnetic_order": "antiferromagnetic"}, "notes_on_the_results": {"notes": ["The plasma frequency is 3.27 eV along a, 2.81 along b and 2.59 along c, with a root mean square of 2.90. On their own k-mesh, these sums have 0.59 states per eV and atom at the Fermi level.", "The resistivity times λ is 17.6 × 10⁻¹⁶ Ω m² along a, 22.3 along b and 27.8 along c, with a harmonic mean of 21.8.", "The remaining notes are on the crystal's structure and ground state.", "One compound that might be among its lowest competing phases, Cm₃₁Rh₂₀ (structure by analogy, space group I4/mcm, with 102 atoms in its primitive cell), went uncalculated, so the energy above the hull may be too low.", "In its magnetic order, a distortion shifts atoms by up to 0.02 Å, which is averaged out in the structure that is given."]}, "run_times": {"this_property": ["r²SCAN single point with band energies, 15 runs (16 atoms, 270 k-points, spin-polarised): from 4.2 min (bands at 171 k-points) to 11 min (bands at 240 k-points) on 16 vCPUs, summing to 1.9 h.", "BoltzTraP2, band interpolation and Boltzmann transport, 4 runs (16 atoms): from 4 s (14 bands, 171 irreducible k-points) to 8 s (14 bands, 1,199 irreducible k-points) on 4 vCPUs, summing to 22 s.", "Together these used 30 vCPU-hours."]}}